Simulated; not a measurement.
{"film": "amorphous In–Ga–Zn oxide (In:Ga:Zn = 1:1:4)", "defect": "one added Cl", "series": "Added Cl atoms in amorphous In–Ga–Zn oxide (In:Ga:Zn = 1:1:4), from site to site", "method": "Plane-wave PAW DFT in our DFT code, at the one k-point (¼, ¼, ¼) and at the film's own fixed lattice. r²SCAN found the structures, with the middle of a smooth cutoff at 330 eV in the searches and then at 540 eV. HSE06, DD-PBE0 and HISS are single points at those structures, at 510 eV. DD-PBE0 has 1/ε∞ = 0.272 of exact exchange, by the film's calculated ε∞, and HISS is a double range-separated hybrid. An even number of electrons was relaxed without spin, and then tested for a lower magnetic state in r²SCAN, but not in the hybrids. \"HSE06, relaxed\" is no single point, but has each structure converged again in HSE06. At each charge DFT relaxed starting structures about the site. Where a first round of those gave a form of the wanted sort, with an even number of electrons, a learned potential proposed more. The lowest form of that sort was taken, which needn't be the lowest in the cell. Where hops were searched, it then settled, step by step, into any lower minimum that it reaches with its charge kept, either over less than 0.2 eV or, if that minimum is no hop away, by a way no higher than its lowest hop. The film wasn't annealed about it. Only the ion Cl⁻ was searched, between the film's atoms or in the place of an O that it pushes out. The first starts lay within about 3.5 Å of the chosen O, and were followed wherever they relaxed to. A hop moves the defect by over 1.5 Å, or changes which anions are bonded to each other. It keeps its charge all the way, and in r²SCAN has a barrier back of at least 0.15 eV. Ways on which the charge leaves for a band weren't aimed at, and don't count. A move of under 2.5 Å counts only if the ion both loses a metal and gains one. Changing places with an O was hardly searched. A hop may only cross the void that it's in, and leaving that can take several times as much, so the lowest doesn't show how mobile it is. A hop's barrier is r²SCAN's highest saddle over the start, with no zero-point energy or correction for images. Where it has several, those within 0.1 eV of that one were tested too, and some lower ones, as where its prefactor is large. Its rate adds the waiting time over any of them that lengthens the wait by a quarter or more in some method. An untested one may still be the slowest. A rate is along that one way, and counts no time in any minimum but the start. A hop's end may fall further. A single hop may be undone, so these aren't the activation energies of diffusion. Climbing-image nudged elastic bands (NEBs) ran towards the likeliest neighbouring minima. A saddle was sought at each hump, and any that converged was relaxed down both sides, until saddles, or NEBs with no hump, joined the two ends, or a few rounds had run. The lowest hops found are given, with each sort of end in turn. Rates are from harmonic transition-state theory with quantum modes and no thermal expansion, times Skodje and Truhlar's tunnelling factor for a parabolic barrier. A prefactor is one saddle's rate divided by exp(−barrier/kT), so it includes the zero-point energy, which the barrier leaves out. Every method's rate has r²SCAN's prefactor, in which any other mode within 15 cm⁻¹ of zero counts as 15. The modes are the whole cell's, at the lower cutoff. Structures and charges are r²SCAN's. A way that was still unjoined after a few rounds of NEBs was dropped, unless those put it under every joined hop, in which case more were run. In, Ga and Zn count as bonded to O, F or N within 2.65, 2.35 and 2.5 Å, and to Cl within 0.35 more. Two anions are bonded within 2.1 Å, or 2.3 with Cl. A metal's count of O leaves out an added O₂. Its bond to O is broken or made if it passes that length by 0.15 Å on both sides.", "film's_making": "The film is modelled by 6 cubic, periodic and stoichiometric cells of 156 atoms, with no surface and no hydrogen of their own. A learned potential cooled each from a melt, at 10 K/ps from 1,900 to 700 K, at no pressure. 2 more of this film's cells were dropped for beginning to crystallise. r²SCAN relaxed the cells to zero pressure, though a cube keeps a shear stress of about 1 GPa, and aged them: it put a vacancy (neutral, and +2) or a proton at each O, or a hydride beside each metal atom, relaxed, undid that and relaxed again, and kept any form that was over 0.04 eV lower with no O–O or metal–metal bond. A wider search can still find lower ones. A sputtered or ALD film isn't made so, and its structure may differ.", "known_errors": "At 14 sites of seven such defects in two compositions, r²SCAN's search was repeated with about twice the starts and paths. Two, of F and Cl in an O's place, found lower starts and hadn't ended. Of the others' 14 lowest barriers, eight stayed within 0.05 eV, and six fell, by 3 to 23%, so a lower hop is often missed. Converged again in cells four times as large, in r²SCAN at the lower cutoff, 13 barriers moved by 0.06 eV (root mean square; 4% of their mean), and one of them by about 20%. Another, which moves 26 atoms, didn't converge there. At the same structures, 94 r²SCAN barriers, none of them O₂'s, differed in VASP by 0.05 eV (root mean square; 4% of their mean), and the oxide ion's by 9%. Against the RPA at the same structures, 131 barriers of F, Cl, N₂ and the oxide ion differed by 8% in r²SCAN, 4% in HSE06, 5% in DD-PBE0 and 14% in HISS (root mean squares, over their mean of 1.3 eV). These defects' prefactors weren't tested, and nor was the harmonic approximation.", "lab_check": "We know of no measured barrier or rate that is surely this defect's, so these values are unchecked.", "cell": {"atoms": "In12 Ga12 Zn48 O84", "side_Å": 12.43, "film's_density_g/cm³": 5.7}, "site": "cell 2, site 110, an O that was chosen at random, apart from its cell's others", "charges": [{"charge": "−1", "start": {"it_is": "a chloride ion", "its_anions": [{"atom": "Cl", "its_metals_(and_how_many_O_each_has)": "Zn at 2.45 Å (3 O), Zn at 2.49 Å (3 O), Zn at 2.65 Å (3 O), Zn at 2.76 Å (4 O)", "Bader_charge_e": -0.68}]}, "search": "84 relaxations at neighbouring places, 93 NEBs and 82 saddles, some of which may be the same", "hops": [{"hop": "Cl moves to another place", "its_move_Å": 1.71, "its_metals": {"kept": "Zn2", "lost": "Zn2", "gained": "Zn"}, "saddles_on_the_way": 2, "film's_change": {"furthest_move": "Cl by 1.71 Å", "move_over_0.5_Å": "1 Cl and 6 O", "bonds_broken": "2 In–O and 2 Zn–O", "bonds_made": "3 In–O and 3 Zn–O"}, "saddle": {"its_unstable_mode_moves_most": "Cl", "its_anions": [{"atom": "Cl", "its_metals_(and_how_many_O_each_has)": "Zn at 2.41 Å (3 O), Zn at 2.53 Å (4 O)", "Bader_charge_e": -0.7}], "atoms_within_3.5_Å_of_the_moving_Cl_xyz": "Cl 0.00 0.00 0.00; Zn 0.78 -1.94 1.18; Zn -1.32 1.70 1.33; O -0.10 -1.03 -2.70; Zn -1.91 -1.15 -1.97; O 0.29 1.70 2.45; O -0.79 2.95 -0.27; Zn 0.85 0.65 -2.89; Zn -1.64 1.94 -1.76; Zn 2.15 1.23 1.89; Zn 1.03 -2.33 -1.83; O 1.96 -2.50 -0.19; O -0.93 -2.78 1.35; O -2.89 0.42 -1.65; O -3.01 0.62 1.55", "imaginary_wavenumber_cm⁻¹": 42}, "end": {"it_is": "a chloride ion", "its_anions": [{"atom": "Cl", "its_metals_(and_how_many_O_each_has)": "Zn at 2.36 Å (3 O), Zn at 2.55 Å (4 O), Zn at 2.70 Å (4 O)", "Bader_charge_e": -0.69}]}, "end_over_the_start_eV": {"r²SCAN": 0.04, "HSE06": 0.07, "DD-PBE0": 0.07, "HISS": 0.13, "HSE06, relaxed": 0.09}, "barrier_eV": {"r²SCAN": 0.19, "HSE06": 0.23, "DD-PBE0": 0.25, "HISS": 0.36, "HSE06, relaxed": 0.25}, "barrier's_range_across_methods": {"eV": 0.18, "percent_of_their_mean": 69}, "zero-point_change_eV": -0.04, "other_saddles_that_slow_it": [{"over_r²SCAN's_highest_eV": {"r²SCAN": -0.02, "HSE06": -0.02, "DD-PBE0": -0.03, "HISS": -0.06}, "imaginary_wavenumber_cm⁻¹": 61, "zero-point_change_eV": -0.03, "prefactor_THz": {"100 °C": 2.9, "250 °C": 2.6, "400 °C": 2.4}}], "rates": {"100 °C": {"prefactor_THz": 5.1, "log10_of_the_rate_per_second": {"r²SCAN": 9.9, "HSE06": 9.3, "DD-PBE0": 9.1, "HISS": 7.7, "HSE06, relaxed": 9.1}, "range_in_decades": 2.2}, "250 °C": {"prefactor_THz": 4.2, "log10_of_the_rate_per_second": {"r²SCAN": 10.5, "HSE06": 10.1, "DD-PBE0": 9.9, "HISS": 9.0, "HSE06, relaxed": 9.9}, "range_in_decades": 1.6}, "400 °C": {"prefactor_THz": 3.8, "log10_of_the_rate_per_second": {"r²SCAN": 10.9, "HSE06": 10.5, "DD-PBE0": 10.4, "HISS": 9.7, "HSE06, relaxed": 10.4}, "range_in_decades": 1.2}}, "notes": ["Its rates count the other saddle given too, while the barrier and the prefactor beside them are those of r²SCAN's highest alone. A height over it is from single points at both saddles, as the search left them, with spin tested only at a narrow gap. Relaxed HSE06 takes HSE06's."]}, {"hop": "Cl moves to another place", "its_move_Å": 4.78, "its_metals": {"kept": "none", "lost": "Zn4", "gained": "Zn4"}, "saddles_on_the_way": 5, "film's_change": {"furthest_move": "Cl by 4.78 Å", "move_over_0.5_Å": "1 Cl, 8 O, 4 Zn and 1 In", "bonds_broken": "2 In–O and 8 Zn–O", "bonds_made": "2 In–O and 8 Zn–O"}, "saddle": {"its_unstable_mode_moves_most": "O", "its_anions": [{"atom": "Cl", "its_metals_(and_how_many_O_each_has)": "Zn at 2.25 Å (3 O), Zn at 2.28 Å (3 O)", "Bader_charge_e": -0.66}], "moving_O's_metals": "Zn at 1.89 Å (4 O), Zn at 1.93 Å (4 O), Zn at 1.94 Å (4 O)", "atoms_within_3.5_Å_of_the_moving_O_xyz": "O 0.00 0.00 0.00; Zn 0.17 1.88 -0.17; Zn -0.94 -1.50 -0.77; Zn 0.60 -1.17 1.43; Zn 1.57 -1.32 -1.51; O -0.86 -2.36 1.19; Cl 0.73 0.44 -2.70; O 2.07 -2.04 0.17; O -1.73 2.56 0.15; O 1.47 2.43 1.29; Zn -2.05 1.62 1.77; O 0.07 -2.36 -2.19; O 1.40 -0.35 2.93; Zn 2.55 1.04 1.99; Zn -2.82 -1.78 0.99", "imaginary_wavenumber_cm⁻¹": 79}, "end": {"it_is": "a chloride ion", "its_anions": [{"atom": "Cl", "its_metals_(and_how_many_O_each_has)": "Zn at 2.27 Å (3 O), Zn at 2.33 Å (3 O), Zn at 2.50 Å (3 O), Zn at 2.71 Å (4 O)", "Bader_charge_e": -0.65}]}, "end_over_the_start_eV": {"r²SCAN": 1.05, "HSE06": 1.08, "DD-PBE0": 1.07, "HISS": 1.04, "HSE06, relaxed": 1.1}, "barrier_eV": {"r²SCAN": 1.89, "HSE06": 1.89, "DD-PBE0": 1.9, "HISS": 1.94, "HSE06, relaxed": 1.92}, "barrier's_range_across_methods": {"eV": 0.04, "percent_of_their_mean": 2}, "zero-point_change_eV": 0.03, "rates": {"100 °C": {"prefactor_THz": 0.66, "log10_of_the_rate_per_second": {"r²SCAN": -13.7, "HSE06": -13.7, "DD-PBE0": -13.8, "HISS": -14.3, "HSE06, relaxed": -14.1}, "range_in_decades": 0.6}, "250 °C": {"prefactor_THz": 0.76, "log10_of_the_rate_per_second": {"r²SCAN": -6.3, "HSE06": -6.4, "DD-PBE0": -6.4, "HISS": -6.8, "HSE06, relaxed": -6.6}, "range_in_decades": 0.4}, "400 °C": {"prefactor_THz": 0.8, "log10_of_the_rate_per_second": {"r²SCAN": -2.3, "HSE06": -2.3, "DD-PBE0": -2.3, "HISS": -2.6, "HSE06, relaxed": -2.5}, "range_in_decades": 0.3}}, "notes": ["Much of the cell rearranges on the way, so its barrier and prefactor may depend strongly on the cell's size."]}], "barriers_of_the_other_hops_that_were_found,_in_r²SCAN_at_the_lower_cutoff_eV": [1.94, 2.63, 2.69], "notes": ["It also shifts to and from a neighbouring place, over less than 0.2 eV and with too low a barrier back to count as a hop.", "While its hops were searched, it settled 0.07 eV under the first search's lowest form, in r²SCAN, and they start from there.", "r²SCAN's search also met a minimum 0.17 eV under the start, with the defect 4.4 Å away and 21 of the atoms moved by over 0.5 Å. That may be a gain of the film's own."]}], "note_on_the_runs": "A run of rough relaxations has up to four, with the time of all and the steps of the longest.", "run_times": ["rough r²SCAN relaxations of a search, in our DFT code, 24 runs (157 atoms): 80 to 1,911 s each on 4 vCPUs (AMD EPYC, AMD EPYC 9755, Intel Xeon).", "rough r²SCAN bands, with their saddles and descents, in our DFT code, 93 runs (157 atoms): 164 to 7,292 s each on 4 vCPUs (AMD EPYC, AMD EPYC 9755, Intel Xeon).", "r²SCAN saddle search and single point, in our DFT code, 2 runs (157 atoms): 253 to 316 s each on 8 vCPUs (AMD EPYC 9755).", "single points in HSE06, DD-PBE0, HISS, with the search for lower states, in our DFT code, 4 runs (157 atoms): 44 to 57 s each on one H100.", "HSE06 saddle search and single point, in our DFT code, 2 runs (157 atoms): 28 to 31 s each on one H100.", "r²SCAN relaxation and single point, in our DFT code, 2 runs (157 atoms): 205 to 240 s each on 8 vCPUs (AMD EPYC 9755).", "HSE06 relaxation and single point, in our DFT code, 2 runs (157 atoms): 22 to 26 s each on one H100.", "the whole cell's rough r²SCAN force constants, by finite differences, in our DFT code, 4 runs (157 atoms): 147 to 190 s each on one H100.", "single points in r²SCAN, HSE06, DD-PBE0, HISS, with the search for lower states, in our DFT code, 2 runs (157 atoms): 45 to 52 s each on one H100."]}